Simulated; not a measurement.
{"formula": "Tm3CuSiS7", "space_group": "P6_3", "property": "band gap", "method": {"name": "HSE06, without phonons or spin–orbit coupling", "program": "our DFT code", "known_error": "In our tests on 80 compounds of Cu or Ag, HSE06 missed the measured gap by 0.35 eV on average, and was usually too narrow."}, "notes": ["HSE06's band edges were sought on its k-mesh, at points where the ground state's bands lie at or near their edges, and where its own levels pointed to a narrower gap. So a place that symmetry doesn't fix is usually taken from those bands, and is only rough.", "Real 4f levels can lie within the gap, and absorb light below it.", "Coordinates of k are in the reciprocal axes of the conventional cell.", "The remaining notes are on the crystal's structure and ground state.", "Tm is calculated as trivalent, with its 4f electrons held in the core, so their moment and levels are left out. Its PAW file is pslibrary's, regenerated with an added f projector that was set by agreement with VASP.", "Tm's empty 4f level may really lie below the conduction band, and narrow the gap."], "values": {"band_gap_eV": 2.94, "gap_type": "indirect", "valence_top_at": "near k = (0, 0, 0.25)", "conduction_bottom_at": "K", "least_direct_gap_eV": 3.2, "least_direct_gap_at": "near k = (0.33, 0.27, 0)"}, "structure": {"cell": {"a": 9.715, "c": 5.71}, "sites": [["Tm", "6c", 0.1349, 0.3585, 0], ["Cu", "2a", 0, 0, 0.4341], ["Si", "2b", "1/3", "2/3", 0.5888], ["S", "2b", "1/3", "2/3", 0.2196], ["S", "6c", 0.1012, 0.2602, 0.4565], ["S", "6c", 0.1036, 0.5793, 0.7398]], "relaxed_in": "r²SCAN", "starting_structure": "a guess, made by putting other elements into another crystal's structure, and relaxing or resizing it with learned potentials"}, "ground_state": {"method": "r²SCAN", "program": "our DFT code", "energy_above_hull_meV_per_atom": 0, "band_gap_eV": 2.27, "magnetic_order_without_4f_moments": "none"}, "run_times": {"this_property": ["Our DFT code, HSE06 single point with band energies (24 atoms, 36 k-points, bands at 7 k-points): 8.8 min on 16 vCPUs (Intel Xeon)."]}}